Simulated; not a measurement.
{"formula": "RaHf(BO3)2", "space_group": "R-3c", "property": "effective masses", "method": {"name": "r²SCAN without spin–orbit coupling or phonons, as the bare bands' conductivity masses, averaged over each edge's carriers at 300 K", "program": "The DFT code and BoltzTraP2 26.3.1", "known_error": "In our tests against HSE06 with spin–orbit coupling, r²SCAN's mean masses were 8% off for the electrons of 12 semiconductors and 13% off for the holes of nine, which were mostly too light."}, "notes": ["A carrier's mass is the harmonic mean over directions.", "The distance to the next band is the least at one k-point, among the states within 0.1 eV of the edge.", "The remaining notes are on the crystal's structure and ground state.", "Nearly all the compounds of Ra from which the hull is built are copies of like elements' compounds, so a missing competing phase is likelier than usual.", "The gap in r²SCAN is typically 20 to 30% too narrow, by our tests."], "values": {"electron_mass_mₑ": 0.78, "electron_masses_by_direction_mₑ": {"in the ab plane": 0.69, "along c": 1.0}, "electron_density_of_states_mass_mₑ": 1.2, "effective_density_of_conduction_states_at_300_K_per_cm3": 3.2e+19, "conduction_bottom_at": "Γ", "distance_to_the_next_conduction_band_eV": 0.0, "hole_mass_mₑ": 2.0, "hole_masses_by_direction_mₑ": {"in the ab plane": 1.5, "along c": 5.8}, "hole_density_of_states_mass_mₑ": 2.3, "effective_density_of_valence_states_at_300_K_per_cm3": 8.9e+19, "valence_top_at": "Γ", "distance_to_the_next_valence_band_eV": 0.0}, "structure": {"cell": {"a": 5.221, "c": 33.993}, "sites": [["Ra", "6a", 0, 0, 0.25], ["Hf", "6b", 0, 0, 0], ["B", "12c", 0, 0, 0.1313], ["O", "36f", 0.032, 0.4888, 0.297]], "relaxed_in": "r²SCAN", "starting_structure": "a guess, made by putting other elements into another crystal's structure, with its cell estimated from like compounds, by learned potentials and a fit to DFT's volumes"}, "ground_state": {"method": "r²SCAN", "program": "dft", "energy_above_hull_meV_per_atom": 0, "magnetic_order": "none"}, "notes_on_the_results": {"notes": ["Two bands meet at the conduction bottom, to within 5 meV."]}, "run_times": {"this_property": ["r²SCAN single point with band energies (20 atoms, 49 k-points, bands at 32 k-points): 40 s on 4 vCPUs (Intel Xeon).", "r²SCAN single point with band energies, 4 runs (20 atoms, 49 k-points): from 15 s (bands at 63 k-points) to 44 s (bands at 320 k-points) on 16 vCPUs (Intel Xeon), summing to 2.0 min.", "BoltzTraP2, band interpolation and Boltzmann transport (20 atoms, 7 bands, 145 irreducible k-points): 4 s on 4 vCPUs (AMD EPYC).", "Together these used 35 vCPU-minutes."]}}